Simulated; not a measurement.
{"formula": "Sr6Si2NBr", "space_group": "Fm-3m", "property": "band gap", "method": {"name": "HSE06, without phonons or spin–orbit coupling, but for the values that name the coupling", "program": "dft", "known_error": "In our tests on 27 semiconductors to which it gave under 1 eV, HSE06 missed the measured gap by 0.2 eV on average."}, "values": {"band_gap_eV": 0.47, "gap_type": "direct", "valence_top_at": "Γ", "conduction_bottom_at": "Γ", "least_direct_gap_eV": 0.47, "band_gap_with_spin_orbit_eV": 0.46}, "structure": {"cell": {"a": 10.761}, "sites": [["Sr", "24e", 0.2305, 0, 0], ["Si", "8c", 0.25, 0.25, 0.25], ["N", "4a", 0, 0, 0], ["Br", "4b", 0.5, 0.5, 0.5]], "relaxed_in": "r²SCAN+rVV10", "starting_structure": "a guess, made by putting other elements into a known structure and scaling its cell"}, "ground_state": {"method": "r²SCAN+rVV10", "program": "dft", "energy_above_hull_meV_per_atom": 224, "band_gap_eV": 0.3, "magnetic_order": "none"}, "notes_on_the_results": {"notes": ["The gap with spin–orbit coupling is HSE06's, less the 0.01 eV that the coupling takes from the gap in r²SCAN on this structure."]}, "run_times": {"this_property": ["HSE06 single point (10 atoms, 4×4×4 k-mesh): 15 s on 16 vCPUs (Intel Xeon).", "HSE06 single point with band energies (10 atoms, 4×4×4 k-mesh, bands at 2 k-points): 21 s on 16 vCPUs (Intel Xeon).", "r²SCAN single point, 2 runs (10 atoms): 5 s (3×3×3 k-mesh) and 6 s (5×5×5 k-mesh) on 4 vCPUs (Intel Xeon).", "r²SCAN single point with band energies, 4 runs (10 atoms, 4×4×4 k-mesh): from 6 s (bands at 2 k-points) to 23 s (bands at 32 k-points) on 4 vCPUs (Intel Xeon), summing to 42 s.", "r²SCAN+SOC single point with band energies (10 atoms, 4×4×4 k-mesh, with a search for the band edges over many further k-points): 10 s on 16 vCPUs (Intel Xeon).", "Together these used 16 vCPU-minutes.", "Of these, the runs added for a study of the band edges with spin–orbit coupling (methods run: r²SCAN, r²SCAN+SOC) used 6.2 vCPU-minutes.", "A calculation may also rest on runs that weren't added for it."]}}